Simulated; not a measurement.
{"series": "Adsorption of Ta(NtBu)(NEt2)3 on bixbyite Y₂O₃(111)", "what_changes": "how the surface is ended", "about": "These values are gathered from the members' own records, and the series may have further members that aren't given here. A pair of members is compared in the methods that have both. The methods disagree on it if two put it in opposite orders, each by more than any stated margin, and it's otherwise too close to tell if one is within that margin. Signs are counted likewise. A percentage is null where the mean size is within the margin. Agreement between methods doesn't show that they're right.", "quantities": [{"quantity": "adsorption energy, in eV", "methods_and_checks": ["Plane-wave PAW DFT, with one adsorbate in a periodic slab's cell. A learned potential proposed the poses, r²SCAN+rVV10 relaxed the best, and the other functionals took its lowest structure, which they relaxed again on metals and left as it was elsewhere, so another form may be lower in them. Each value is for the lowest structure found in which the adsorbate stays whole, counted from the clean slab and the free adsorbate, and is negative for binding. A member that reacted in every start, or in effect in its lowest structure, is missing. Reactions weren't searched for and no barrier was calculated, so a member with no remark on a lower product may be only metastable too. Members can also differ in their cell, as each one's coverage shows, and unlike surfaces in their slab's thickness and in how fully they're ended."], "members": [{"member": "bare bixbyite Y₂O₃(111)", "note": "0.5 per nm²; Ta bonded to the surface's O at 2.19 Å; its class is unchecked against measurements", "r²SCAN+rVV10": -2.9, "rev-vdW-DF2": -2.33, "RPBE-D3": -2.47, "HSE06-D3": -3.25, "ωB97M-V": -3.17}, {"member": "fluorinated bixbyite Y₂O₃(111), with 3.1 bridging F per nm²", "note": "0.5 per nm²; Ta bonded to the surface's F at 2.25 Å, with 1 Y–F bond of the slab opened; its class is unchecked against measurements", "r²SCAN+rVV10": -1.81, "rev-vdW-DF2": -1.29, "RPBE-D3": -1.49, "HSE06-D3": -2.13, "ωB97M-V": -1.96}, {"member": "hydroxylated bixbyite Y₂O₃(111), with 3.1 bridging OH per nm²", "note": "0.5 per nm²; H partly bonded to the surface's Y at 2.72 Å, hydrogen-bonded; its class is unchecked against measurements", "r²SCAN+rVV10": -1.49, "rev-vdW-DF2": -1.18, "RPBE-D3": -1.48, "HSE06-D3": -1.83, "ωB97M-V": -1.56}], "agreement": {"margin": 0.05, "all methods": {"on_each_member's_sign": {"agree": 3, "disagree": 0}, "on_each_pair's_order": {"agree": 2, "disagree": 0, "too_close_to_tell": 1}}, "rev-vdW-DF2 against r²SCAN+rVV10": {"on_each_member's_sign": {"agree": 3, "disagree": 0}, "on_each_pair's_order": {"agree": 3, "disagree": 0}, "mean_difference": 0.467, "mean_absolute_difference_as_percent_of_the_mean_size": 22.6, "mean_absolute_difference_in_changes_between_members_as_percent_of_their_mean_size": 18.4}, "RPBE-D3 against r²SCAN+rVV10": {"on_each_member's_sign": {"agree": 3, "disagree": 0}, "on_each_pair's_order": {"agree": 2, "disagree": 0, "too_close_to_tell": 1}, "mean_difference": 0.253, "mean_absolute_difference_as_percent_of_the_mean_size": 12.3, "mean_absolute_difference_in_changes_between_members_as_percent_of_their_mean_size": 29.8}, "HSE06-D3 against r²SCAN+rVV10": {"on_each_member's_sign": {"agree": 3, "disagree": 0}, "on_each_pair's_order": {"agree": 3, "disagree": 0}, "mean_difference": -0.337, "mean_absolute_difference_as_percent_of_the_mean_size": 16.3, "mean_absolute_difference_in_changes_between_members_as_percent_of_their_mean_size": 2.1}, "ωB97M-V against r²SCAN+rVV10": {"on_each_member's_sign": {"agree": 3, "disagree": 0}, "on_each_pair's_order": {"agree": 3, "disagree": 0}, "mean_difference": -0.163, "mean_absolute_difference_as_percent_of_the_mean_size": 7.9, "mean_absolute_difference_in_changes_between_members_as_percent_of_their_mean_size": 14.2}}}]}